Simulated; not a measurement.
{"material": "P4₂/mnm MgF₂(110) on R-3m NaRhO₂(10-14)", "family": "junctions of semiconductors and insulators", "design": {"substrate": "NaRhO2", "film": "MgF2", "fit": 1}, "method": "One abrupt interface between two stoichiometric slabs in vacuum, at 0 K, with the film strained to the substrate. Indices are on the axes of each space group's standard setting. Each crystal was relaxed beforehand in r²SCAN+rVV10 in VASP. The learned potential PET-MAD ranked its faces and endings, and with D3 chose the arrangement, and but for magnetic metals and some other magnets set the film's thinning and inner displacements and each slab's far face, which DFT holds as they are. r²SCAN+rVV10 in our DFT code (PAW, 480 eV, dipole correction) relaxed up to 6 Å on each side of the interface, and the same atoms of each slab alone, for up to three pairs of endings. The values are those of the pair with the highest work of separation less the cost of its two cuts, which is the potential's less what the bare slabs gain in DFT. Band edges are those of the unstrained bulk crystals in HSE06, plus any spin–orbit shift from r²SCAN in VASP, lined up by the atoms' potentials in each slab's middle, and followed to the interface along any field there.", "check_against_measurements": {"summary": "The valence offsets were compared with published measurements on 103 pairs, whatever face was measured, and the conduction offsets on 40, many of them derived from measured gaps. They were 0.91 and 0.93 eV off (root mean square). Half of the valence offsets were within 0.38 eV, but 19 missed by over 1 eV, and the worst by 3.9 eV. Sorted afterwards, those with a face that is said to be made neutral by a partly filled plane, or with a warning of a field, did no better than predicting no change, and those with a gap of over 6 eV were about 1.2 eV off. The work and the dipole are unchecked. About a fifth of the library was added after this comparison: most of its magnets, ordered alloys and semimetals, every crystal of over 24 atoms, and those with Pr, Nd or a noble gas.", "properties": {"valence offset": {"bar": "missed, with a mean error in a change of 0.92 eV, against a bar of 0.35 and 1.76 for predicting no change", "least_change_taken_as_resolved": "0.95 eV"}, "conduction offset": {"bar": "missed, with a mean error in a change of 0.70 eV, against a bar of 0.35 and 1.42 for predicting no change", "least_change_taken_as_resolved": "0.95 eV"}}}, "known_limit": "Our DFT code often warns that a k-mesh, which is shifted off Γ, lacks the crystal's symmetry. For 107 bulk crystals with that warning, the HSE06 gaps were within 0.1 eV of VASP's. Its effect on the slabs is untested.", "warnings": ["Nothing tests how far the two crystals would react in time, or whether this interface could be grown. Other faces, endings or oxygen contents can give very different values."], "substrate": {"formula": "NaRhO2", "space_group": "R-3m", "lattice_lengths_A": [3.111, 3.111, 15.156], "face": "(10-14)", "cells_in_the_ending": 1, "outer_planes_before_relaxing": "NaRhO₂, NaRhO₂ at 2.3 Å", "on_the_relaxed_bare_face": "each element's outermost atom lies at a depth of 0.0 Å for Na, 0.0 Å for O and 0.2 Å for Rh", "hse06_gap_eV": 3.25, "r2scan_rvv10_gap_without_spin_orbit_coupling_eV": 1.73, "spin_orbit_coupling_included": true, "bare_ionisation_energy_eV": 5.02, "bare_electron_affinity_eV": 1.77}, "film": {"formula": "MgF2", "space_group": "P4_2/mnm", "lattice_lengths_A": [4.586, 4.586, 3.027], "face": "(110)", "cells_in_the_ending": 1, "outer_planes_before_relaxing": "F, Mg₂F₂ at 1.3 Å, F at 2.6 Å", "on_the_relaxed_bare_face": "each element's outermost atom lies at a depth of 0.0 Å for F and 1.1 Å for Mg", "note": "The lattice lengths are the unstrained crystal's, and the bare levels the strained film's.", "hse06_gap_eV": 9.63, "r2scan_rvv10_gap_without_spin_orbit_coupling_eV": 8.14, "spin_orbit_coupling_included": false, "bare_ionisation_energy_eV": 11.24, "bare_electron_affinity_eV": 1.61}, "fit": "1 cell of MgF₂(110) on 1 of NaRhO₂(10-14), with [001] along [1-210], in 19.3 Å² and 72 atoms; the film is strained by +2.8% and −4.4% in the plane and −0.5% along its normal", "values": {"valence_offset_eV": -4.87, "conduction_offset_eV": 1.51, "work_of_separation_J_per_m2": 1.0, "shortest_distance_across_A": 2.11, "interface_dipole_eV": 1.35, "alignment": "straddling (type I), with the lower conduction edge in NaRhO₂ and the higher valence edge in NaRhO₂"}, "standard_errors": {}, "definitions": {"valence_offset_eV": "The film's valence edge less the substrate's.", "conduction_offset_eV": "The film's conduction edge less the substrate's.", "work_of_separation_J_per_m2": "The energy to part the interface into two relaxed slabs, with the film still strained.", "shortest_distance_across_A": "The shortest distance between an atom of the substrate and one of the film.", "interface_dipole_eV": "How far joining raises the film's levels against the substrate's, from where a common vacuum level puts them."}, "search": ["the learned potential PET-MAD, with D3's dispersion, relaxed 32 placings, and has a work of separation of 1.10 J/m² for this one", "NaRhO₂ ends, before relaxing and in one cell of its face, in NaRhO₂, NaRhO₂ at 2.3 Å", "MgF₂ ends, before relaxing and in one cell of its face, in F, Mg₂F₂ at 1.3 Å, F at 2.6 Å"], "other_endings": [], "bonding": "shortest distance across 2.11 Å (Mg–O, the film's atom first); contacts within 1.17 times their covalent radii and 0.7 Å of both atoms' shortest: Mg–O 5.2 per nm² at 2.11 Å, F–Rh 5.2 per nm² at 2.27 Å, F–Na 10.4 per nm² at 2.37 Å, Mg–Na 5.2 per nm² at 2.99 Å", "structure": {"cell_A": [[3.111, 0.0, 0.0], [0.0, 6.199, 0.0], [0.0, 0.0, 51.2]], "symbols": "O Na Rh O O Na Rh O O Na Rh O O Na Rh O O Na Rh O O Na Rh O O Na Rh O O Na Rh O O Na Rh O F Mg Mg F F F F Mg Mg F F F F Mg Mg F F F F Mg Mg F F F F Mg Mg F F F F Mg Mg F F F", "substrate_atoms": 36, "positions_from_the_learned_potential_A": [[1.55, 1.68, 6.65], [3.11, 6.12, 6.61], [3.1, 2.98, 6.78], [1.55, 4.36, 6.86], [3.11, 3.2, 8.76], [1.55, 1.43, 8.92], [1.55, 4.56, 8.92], [3.11, 5.9, 9.05], [1.55, 4.76, 11.0], [3.11, 3.03, 11.12], [3.11, 6.12, 11.11], [1.56, 1.29, 11.23], [0.0, 0.13, 13.16], [1.56, 4.59, 13.29], [1.56, 1.49, 13.29], [0.0, 2.85, 13.43], [1.56, 1.7, 15.35], [0.0, 6.15, 15.49], [0.0, 3.05, 15.49], [1.56, 4.41, 15.62], [3.11, 3.26, 17.55], [1.56, 1.52, 17.68], [1.56, 4.62, 17.68], [0.0, 5.97, 17.82], [1.56, 4.8, 19.76], [0.0, 3.08, 19.88], [0.0, 6.17, 19.87], [1.56, 1.34, 19.93], [0.01, 0.19, 21.93], [1.56, 4.66, 22.17], [1.56, 1.55, 22.01], [0.01, 2.94, 22.28], [1.56, 1.64, 23.97], [0.0, 6.09, 24.48], [0.01, 2.91, 24.31], [1.56, 4.21, 24.75], [1.57, 3.92, 44.59], [1.57, 0.81, 43.16], [0.01, 3.91, 43.46], [0.01, 1.98, 43.4], [0.01, 5.84, 43.37], [1.56, 3.9, 42.04], [1.56, 0.82, 41.27], [1.56, 3.91, 40.07], [0.01, 0.82, 39.98], [0.01, 5.13, 40.04], [0.01, 2.7, 40.02], [1.56, 0.81, 38.75], [1.56, 3.92, 38.06], [1.56, 0.81, 36.79], [0.01, 3.91, 36.79], [0.01, 2.03, 36.79], [0.01, 5.8, 36.78], [1.56, 3.91, 35.52], [1.56, 0.82, 34.83], [1.56, 3.91, 33.56], [0.01, 0.81, 33.56], [0.01, 5.13, 33.57], [0.01, 2.7, 33.56], [1.56, 0.81, 32.29], [1.56, 3.92, 31.6], [1.56, 0.81, 30.4], [0.01, 3.89, 30.27], [0.01, 2.01, 30.43], [0.01, 5.78, 30.23], [1.57, 3.77, 28.95], [1.57, 1.06, 28.48], [1.56, 4.04, 26.86], [0.01, 0.84, 27.3], [0.01, 5.1, 27.31], [0.01, 2.71, 26.62], [1.56, 0.5, 26.13]], "relaxed_positions_A": [[1.55, 1.68, 6.65], [3.11, 6.12, 6.61], [3.1, 2.98, 6.78], [1.55, 4.36, 6.86], [3.11, 3.2, 8.76], [1.55, 1.43, 8.92], [1.55, 4.56, 8.92], [3.11, 5.9, 9.05], [1.55, 4.76, 11.0], [3.11, 3.03, 11.12], [3.11, 6.12, 11.11], [1.56, 1.29, 11.23], [0.0, 0.13, 13.16], [1.56, 4.59, 13.29], [1.56, 1.49, 13.29], [0.0, 2.85, 13.43], [1.56, 1.7, 15.35], [0.0, 6.15, 15.49], [0.0, 3.05, 15.49], [1.56, 4.41, 15.62], [3.11, 3.26, 17.55], [1.56, 1.52, 17.68], [1.56, 4.62, 17.68], [0.0, 5.97, 17.82], [1.56, 4.82, 19.76], [0.0, 3.08, 19.89], [0.0, 6.18, 19.87], [1.56, 1.34, 19.96], [0.0, 0.22, 21.93], [1.56, 4.67, 22.17], [1.56, 1.56, 22.04], [0.0, 2.94, 22.33], [1.56, 1.63, 24.01], [0.0, 6.07, 24.48], [0.0, 2.9, 24.36], [1.56, 4.2, 24.77], [1.56, 3.93, 44.63], [1.56, 0.82, 43.21], [0.01, 3.92, 43.51], [0.01, 1.99, 43.45], [0.01, 5.85, 43.42], [1.56, 3.91, 42.09], [1.56, 0.83, 41.31], [1.56, 3.92, 40.12], [0.01, 0.82, 40.02], [0.01, 5.14, 40.09], [0.01, 2.71, 40.07], [1.56, 0.82, 38.8], [1.56, 3.92, 38.11], [1.56, 0.82, 36.84], [0.01, 3.92, 36.84], [0.01, 2.03, 36.84], [0.01, 5.81, 36.83], [1.56, 3.92, 35.57], [1.56, 0.82, 34.88], [1.56, 3.92, 33.61], [0.01, 0.82, 33.61], [0.01, 5.13, 33.61], [0.01, 2.71, 33.6], [1.56, 0.82, 32.34], [1.56, 3.92, 31.65], [1.56, 0.83, 30.43], [0.01, 3.89, 30.3], [0.01, 2.02, 30.49], [0.01, 5.79, 30.28], [1.56, 3.77, 29.0], [1.56, 1.07, 28.52], [1.56, 4.06, 26.88], [0.01, 0.84, 27.31], [0.01, 5.1, 27.38], [0.0, 2.72, 26.62], [1.56, 0.46, 26.17]], "largest_force_eV_per_A": 0.02}, "run_times": ["structure search with the learned potential PET-MAD and D3 (72 atoms): 130 s on 16 vCPUs (AMD EPYC).", "r²SCAN+rVV10 potentials and edges of a bulk crystal in our DFT code, 2 runs (4 to 6 atoms): 3 to 4 s each on 16 vCPUs (AMD EPYC).", "HSE06 band edges of a bulk crystal in our DFT code, 2 runs (4 to 6 atoms): 5 to 7 s each on 16 vCPUs (AMD EPYC, Intel Xeon).", "r²SCAN+rVV10 relaxation of a slab in our DFT code, 3 runs (36 to 72 atoms): 44 to 173 s each on 16 vCPUs (Intel Xeon).", "r²SCAN+rVV10 single point of a slab in our DFT code, 3 runs (36 to 72 atoms): 27 to 66 s each on 16 vCPUs (Intel Xeon)."]}